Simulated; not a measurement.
{"material": "Pm-3m SrZrO₃(100) on Fm-3m CoO(100)", "family": "junctions of semiconductors and insulators", "design": {"substrate": "CoO", "film": "SrZrO3 Pm-3m", "fit": 1}, "method": "One abrupt interface between two stoichiometric slabs in vacuum, at 0 K, with the film strained to the substrate. Indices are on the axes of each space group's standard setting. Each crystal was relaxed beforehand in r²SCAN+rVV10 in VASP. The learned potential PET-MAD ranked its faces and endings, and with D3 chose the arrangement, and but for magnetic metals and some other magnets set the film's thinning and inner displacements and each slab's far face, which DFT holds as they are. r²SCAN+rVV10 in our DFT code (PAW, 480 eV, dipole correction) relaxed up to 6 Å on each side of the interface, and the same atoms of each slab alone, for up to three pairs of endings. The values are those of the pair with the highest work of separation less the cost of its two cuts, which is the potential's less what the bare slabs gain in DFT. Band edges are those of the unstrained bulk crystals in HSE06, plus any spin–orbit shift from r²SCAN in VASP, lined up by the atoms' potentials in each slab's middle, and followed to the interface along any field there.", "check_against_measurements": {"summary": "The valence offsets were compared with published measurements on 103 pairs, whatever face was measured, and the conduction offsets on 40, many of them derived from measured gaps. They were 0.91 and 0.93 eV off (root mean square). Half of the valence offsets were within 0.38 eV, but 19 missed by over 1 eV, and the worst by 3.9 eV. Sorted afterwards, those with a face that is said to be made neutral by a partly filled plane, or with a warning of a field, did no better than predicting no change, and those with a gap of over 6 eV were about 1.2 eV off. The work and the dipole are unchecked. About a fifth of the library was added after this comparison: most of its magnets, ordered alloys and semimetals, every crystal of over 24 atoms, and those with Pr, Nd or a noble gas.", "properties": {"valence offset": {"bar": "missed, with a mean error in a change of 0.92 eV, against a bar of 0.35 and 1.76 for predicting no change", "least_change_taken_as_resolved": "0.95 eV"}, "conduction offset": {"bar": "missed, with a mean error in a change of 0.70 eV, against a bar of 0.35 and 1.42 for predicting no change", "least_change_taken_as_resolved": "0.95 eV"}}}, "known_limit": "Our DFT code often warns that a k-mesh, which is shifted off Γ, lacks the crystal's symmetry. For 107 bulk crystals with that warning, the HSE06 gaps were within 0.1 eV of VASP's. Its effect on the slabs is untested.", "warnings": ["HSE06 can miss a magnet's gap by over 1 eV. It makes those of iron(III)'s and chromium(III)'s oxides too wide, and those of manganese(II)'s compounds too narrow.", "Nothing tests how far the two crystals would react in time, or whether this interface could be grown. Other faces, endings or oxygen contents can give very different values."], "caution": "Some of these results are doubtful; see the notes after them.", "substrate": {"formula": "CoO", "space_group": "Fm-3m", "lattice_lengths_A": [4.215, 4.215, 4.215], "face": "(100)", "cells_in_the_ending": 1, "outer_planes_before_relaxing": "Co₂O₂, Co₂O₂ at 2.1 Å", "on_the_relaxed_bare_face": "each element's outermost atom lies at a depth of 0.0 Å for O and 0.0 Å for Co", "space_group_note": "The group is that without the spins. The cell was relaxed in a magnetic order of lower symmetry.", "hse06_gap_eV": 3.61, "r2scan_rvv10_gap_without_spin_orbit_coupling_eV": 0.82, "spin_orbit_coupling_included": false, "bare_ionisation_energy_eV": 5.26, "bare_electron_affinity_eV": 1.65}, "film": {"formula": "SrZrO3", "space_group": "Pm-3m", "lattice_lengths_A": [4.14, 4.14, 4.14], "face": "(100)", "cells_in_the_ending": 1, "outer_planes_before_relaxing": "ZrO₂, SrO at 2.1 Å", "on_the_relaxed_bare_face": "each element's outermost atom lies at a depth of 0.0 Å for O, 0.2 Å for Zr and 2.0 Å for Sr", "note": "The lattice lengths are the unstrained crystal's, and the bare levels the strained film's.", "hse06_gap_eV": 4.85, "r2scan_rvv10_gap_without_spin_orbit_coupling_eV": 3.9, "spin_orbit_coupling_included": true, "bare_ionisation_energy_eV": 6.02, "bare_electron_affinity_eV": 1.17}, "fit": "2 cells of SrZrO₃(100) on 2 of CoO(100), with [01-1] along [01-1], in 35.5 Å² and 138 atoms; the film is strained by +1.9% and +1.8% in the plane and −0.5% along its normal", "values": {"valence_offset_eV": -1.51, "conduction_offset_eV": -0.27, "work_of_separation_J_per_m2": 2.27, "shortest_distance_across_A": 2.08, "interface_dipole_eV": -0.75, "alignment": "staggered (type II), with the lower conduction edge in SrZrO₃ and the higher valence edge in CoO"}, "standard_errors": {}, "definitions": {"valence_offset_eV": "The film's valence edge less the substrate's.", "conduction_offset_eV": "The film's conduction edge less the substrate's.", "work_of_separation_J_per_m2": "The energy to part the interface into two relaxed slabs, with the film still strained.", "shortest_distance_across_A": "The shortest distance between an atom of the substrate and one of the film.", "interface_dipole_eV": "How far joining raises the film's levels against the substrate's, from where a common vacuum level puts them."}, "search": ["the learned potential PET-MAD, with D3's dispersion, relaxed 32 placings of 2 pairs of endings, and has a work of separation of 2.18 J/m² for this one", "CoO ends, before relaxing and in one cell of its face, in Co₂O₂, Co₂O₂ at 2.1 Å", "SrZrO₃ ends, before relaxing and in one cell of its face, in ZrO₂, SrO at 2.1 Å", "the potential has no spin, and was given Mg in place of Co"], "other_endings": ["in the same DFT with SrZrO₃ ending in SrO, ZrO₂ at 2.1 Å, which ranks 1.03 J/m² behind: valence offset −1.41 eV, conduction offset −0.18 eV, dipole −1.42 eV and work of separation 1.20 J/m², with a bare ionisation energy of 5.25 eV for SrZrO₃ and O–Co nearest across (its joined cell's furthest atom, of Sr, moved 0.54 Å)"], "bonding": "shortest distance across 2.08 Å (O–Co, the film's atom first); contacts within 1.17 times their covalent radii and 0.7 Å of both atoms' shortest: O–Co 11.3 per nm² at 2.08–2.23 Å, Zr–O 5.6 per nm² at 2.17 Å", "magnetism": ["bulk CoO is antiferromagnetic, with 2.6 µB on Co, which came lowest from 3 collinear starts in VASP's r²SCAN before it was relaxed; longer and non-collinear orders weren't tried, and the real crystal's may differ", "in our DFT code's spheres, which differ from VASP's, its magnetic atoms nearest the interface have 2.5 µB on Co, against 2.5 µB on Co at the bare face; inside the slab they have 2.5 µB on Co", "CoO's cells are counted as magnetic ones, and its slab's moments needn't cancel", "with spins started as in the bulk, the joined cell has 0.0 µB, and its parts 0.0"], "moments_of_the_structures_atoms_bohr_magnetons": [2.48, 0.04, -2.48, -0.04, 2.5, -0.02, -2.5, 0.02, 2.48, 0.0, -2.48, -0.0, 2.49, -0.0, -2.49, 0.0, 2.5, 0.0, -2.5, -0.0, 2.5, -0.0, -2.5, 0.0, 2.5, -0.0, -2.5, 0.0, 2.5, 0.0, -2.5, -0.0, 2.5, -0.0, -2.5, -0.0, 2.49, 0.0, -2.5, -0.0, 2.5, -0.03, -2.5, 0.06, 2.48, 0.04, -2.48, -0.04, 2.5, -0.02, -2.5, 0.02, 2.48, 0.0, -2.48, -0.0, 2.49, -0.0, -2.49, 0.0, 2.5, 0.0, -2.5, -0.0, 2.5, -0.0, -2.5, 0.0, 2.5, -0.0, -2.5, 0.0, 2.5, 0.0, -2.5, -0.0, 2.5, 0.0, -2.5, 0.0, 2.5, 0.01, -2.49, -0.01, 2.49, -0.06, -2.49, 0.03, -0.0, -0.0, -0.0, -0.0, -0.0, -0.0, -0.0, -0.0, -0.0, 0.0, 0.0, -0.0, -0.0, -0.0, 0.0, -0.0, -0.0, -0.0, 0.0, -0.0, -0.0, -0.0, -0.0, -0.05, 0.05, 0.0, -0.0, -0.0, 0.0, 0.0, -0.0, 0.0, 0.0, 0.0, -0.0, -0.0, 0.0, 0.0, 0.0, -0.0, 0.0, 0.0, 0.0, -0.0, 0.0, 0.0, 0.0, 0.0, 0.04, -0.04], "structure": {"cell_A": [[0.0, 5.957, 0.0], [-5.965, 0.0, 0.0], [0.0, 0.0, 56.0]], "symbols": "Co O Co O Co O Co O Co O Co O Co O Co O Co O Co O Co O Co O Co O Co O Co O Co O Co O Co O Co O Co O Co O Co O Co O Co O Co O Co O Co O Co O Co O Co O Co O Co O Co O Co O Co O Co O Co O Co O Co O Co O Co O Co O Co O Co O Sr O Zr O O Sr O Zr O O Sr O Zr O O Sr O Zr O O Sr O Zr O O Sr O Zr O O Sr O Zr O O Sr O Zr O O Sr O Zr O O Sr O Zr O O", "substrate_atoms": 88, "positions_from_the_learned_potential_A": [[-0.0, 2.95, 7.2], [-1.49, 4.44, 7.19], [-0.0, 5.93, 7.2], [-1.49, 1.46, 7.19], [-1.49, 4.44, 9.28], [-0.0, 5.93, 9.3], [-1.49, 1.46, 9.28], [-0.0, 2.95, 9.3], [-0.0, 5.93, 11.37], [-1.49, 1.46, 11.39], [-0.0, 2.95, 11.37], [-1.49, 4.44, 11.39], [-1.49, 1.46, 13.46], [-0.0, 2.95, 13.46], [-1.49, 4.44, 13.46], [-0.0, 5.93, 13.46], [-0.0, 2.96, 15.57], [-1.49, 4.45, 15.57], [-0.0, 5.93, 15.57], [-1.49, 1.47, 15.57], [-1.49, 4.45, 17.68], [-0.0, 5.94, 17.68], [-1.49, 1.47, 17.68], [-0.0, 2.96, 17.68], [0.0, 5.94, 19.79], [-1.49, 1.47, 19.79], [-0.0, 2.96, 19.79], [-1.49, 4.45, 19.79], [-1.49, 1.48, 21.89], [-0.0, 2.97, 21.89], [-1.49, 4.46, 21.89], [0.0, 5.95, 21.89], [-5.96, 2.97, 23.99], [-1.49, 4.46, 23.96], [-5.96, 5.95, 23.99], [-1.49, 1.48, 23.97], [-1.49, 4.46, 26.07], [-5.96, 5.95, 26.05], [-1.49, 1.48, 26.06], [-5.96, 2.97, 26.05], [-2.98, 5.95, 28.18], [-1.48, 1.48, 28.23], [-2.98, 2.97, 28.19], [-1.48, 4.45, 28.05], [-2.99, 2.95, 7.2], [-4.48, 4.44, 7.19], [-2.99, 5.93, 7.2], [-4.48, 1.46, 7.19], [-4.48, 4.44, 9.28], [-2.98, 5.93, 9.3], [-4.48, 1.46, 9.28], [-2.98, 2.95, 9.3], [-2.98, 5.93, 11.37], [-4.47, 1.46, 11.39], [-2.98, 2.95, 11.37], [-4.47, 4.44, 11.39], [-4.47, 1.46, 13.46], [-2.98, 2.95, 13.46], [-4.47, 4.44, 13.46], [-2.98, 5.93, 13.46], [-2.98, 2.96, 15.57], [-4.47, 4.45, 15.57], [-2.98, 5.93, 15.57], [-4.47, 1.47, 15.57], [-4.47, 4.45, 17.68], [-2.98, 5.94, 17.68], [-4.47, 1.47, 17.68], [-2.98, 2.96, 17.68], [-2.98, 5.94, 19.79], [-4.47, 1.47, 19.79], [-2.98, 2.96, 19.79], [-4.47, 4.45, 19.79], [-4.47, 1.48, 21.89], [-2.98, 2.97, 21.89], [-4.47, 4.46, 21.89], [-2.98, 5.95, 21.89], [-2.98, 2.97, 23.99], [-4.47, 4.46, 23.97], [-2.98, 5.95, 23.99], [-4.47, 1.48, 23.96], [-4.47, 4.46, 26.06], [-2.98, 5.95, 26.06], [-4.47, 1.48, 26.07], [-2.98, 2.97, 26.06], [-0.0, 5.95, 28.18], [-4.48, 1.48, 28.05], [-5.96, 2.96, 28.18], [-4.48, 4.46, 28.23], [-4.26, 1.68, 48.54], [-1.7, 1.25, 48.81], [-1.44, 1.52, 46.82], [-3.02, 2.92, 46.76], [-2.98, 5.91, 46.75], [-4.32, 1.66, 44.67], [-1.6, 1.34, 44.73], [-1.48, 1.48, 42.68], [-2.98, 2.97, 42.68], [-2.98, 5.95, 42.68], [-4.47, 1.48, 40.62], [-1.48, 1.48, 40.62], [-1.48, 1.48, 38.57], [-2.98, 2.97, 38.57], [-2.98, 5.95, 38.57], [-4.47, 1.48, 36.51], [-1.48, 1.48, 36.51], [-1.49, 1.5, 34.49], [-3.29, 2.65, 34.5], [-2.66, 5.63, 34.51], [-4.39, 1.55, 32.34], [-1.68, 1.4, 32.42], [-1.49, 1.5, 30.44], [-2.97, 2.97, 30.33], [-2.99, 5.95, 30.32], [-1.28, 4.66, 48.54], [-4.68, 4.23, 48.81], [-4.43, 4.49, 46.82], [-0.04, 5.9, 46.76], [-0.0, 2.93, 46.75], [-1.34, 4.64, 44.67], [-4.58, 4.32, 44.73], [-4.47, 4.46, 42.68], [-5.96, 5.95, 42.68], [-5.96, 2.97, 42.68], [-1.48, 4.46, 40.62], [-4.47, 4.46, 40.62], [-4.47, 4.46, 38.57], [-5.96, 5.95, 38.57], [-5.96, 2.97, 38.57], [-1.48, 4.46, 36.51], [-4.47, 4.46, 36.51], [-4.46, 4.47, 34.49], [-5.66, 0.29, 34.39], [-0.3, 3.27, 34.38], [-1.55, 4.54, 32.35], [-4.28, 4.4, 32.42], [-4.47, 4.48, 30.44], [-0.01, 5.93, 30.43], [-5.95, 2.95, 30.43]], "relaxed_positions_A": [[-0.0, 2.95, 7.2], [-1.49, 4.44, 7.19], [-0.0, 5.93, 7.2], [-1.49, 1.46, 7.19], [-1.49, 4.44, 9.28], [-0.0, 5.93, 9.3], [-1.49, 1.46, 9.28], [-0.0, 2.95, 9.3], [-0.0, 5.93, 11.37], [-1.49, 1.46, 11.39], [-0.0, 2.95, 11.37], [-1.49, 4.44, 11.39], [-1.49, 1.46, 13.46], [0.0, 2.95, 13.46], [-1.49, 4.44, 13.46], [0.0, 5.93, 13.46], [0.0, 2.96, 15.57], [-1.49, 4.45, 15.57], [0.0, 5.93, 15.57], [-1.49, 1.47, 15.57], [-1.49, 4.45, 17.68], [0.0, 5.94, 17.68], [-1.49, 1.47, 17.68], [0.0, 2.96, 17.68], [0.0, 5.94, 19.79], [-1.49, 1.47, 19.79], [0.0, 2.96, 19.79], [-1.49, 4.45, 19.79], [-1.49, 1.48, 21.89], [0.0, 2.97, 21.89], [-1.49, 4.46, 21.89], [0.0, 5.95, 21.89], [-5.96, 2.97, 24.0], [-1.49, 4.46, 24.0], [-5.96, 5.95, 24.0], [-1.49, 1.48, 23.99], [-1.49, 4.46, 26.11], [-5.96, 5.94, 26.11], [-1.49, 1.48, 26.09], [-5.97, 2.97, 26.11], [-2.98, 5.95, 28.25], [-1.46, 1.48, 28.21], [-2.98, 2.97, 28.25], [-1.48, 4.47, 28.14], [-2.99, 2.95, 7.2], [-4.48, 4.44, 7.19], [-2.99, 5.93, 7.2], [-4.48, 1.46, 7.19], [-4.48, 4.44, 9.28], [-2.98, 5.93, 9.3], [-4.48, 1.46, 9.28], [-2.98, 2.95, 9.3], [-2.98, 5.93, 11.37], [-4.47, 1.46, 11.39], [-2.98, 2.95, 11.37], [-4.47, 4.44, 11.39], [-4.47, 1.46, 13.46], [-2.98, 2.95, 13.46], [-4.47, 4.44, 13.46], [-2.98, 5.93, 13.46], [-2.98, 2.96, 15.57], [-4.47, 4.45, 15.57], [-2.98, 5.93, 15.57], [-4.47, 1.47, 15.57], [-4.47, 4.45, 17.68], [-2.98, 5.94, 17.68], [-4.47, 1.47, 17.68], [-2.98, 2.96, 17.68], [-2.98, 5.94, 19.79], [-4.47, 1.47, 19.79], [-2.98, 2.96, 19.79], [-4.47, 4.45, 19.79], [-4.47, 1.48, 21.89], [-2.98, 2.97, 21.89], [-4.47, 4.46, 21.89], [-2.98, 5.95, 21.89], [-2.98, 2.97, 24.01], [-4.47, 4.46, 23.99], [-2.98, 5.95, 24.01], [-4.47, 1.48, 24.0], [-4.48, 4.45, 26.09], [-2.98, 5.95, 26.13], [-4.47, 1.48, 26.11], [-2.98, 2.97, 26.13], [0.0, 5.95, 28.26], [-4.48, 1.49, 28.14], [-5.96, 2.97, 28.26], [-4.5, 4.46, 28.21], [-4.26, 1.69, 48.49], [-1.7, 1.25, 48.77], [-1.45, 1.52, 46.77], [-3.02, 2.92, 46.72], [-2.99, 5.91, 46.7], [-4.32, 1.67, 44.63], [-1.6, 1.35, 44.68], [-1.49, 1.49, 42.64], [-2.98, 2.98, 42.64], [-2.98, 5.95, 42.64], [-4.47, 1.49, 40.58], [-1.49, 1.49, 40.58], [-1.49, 1.49, 38.52], [-2.98, 2.98, 38.52], [-2.98, 5.95, 38.52], [-4.47, 1.49, 36.46], [-1.49, 1.49, 36.46], [-1.49, 1.49, 34.43], [-3.28, 2.67, 34.48], [-2.68, 5.65, 34.49], [-4.4, 1.51, 32.3], [-1.7, 1.44, 32.38], [-1.48, 1.48, 30.38], [-2.97, 2.98, 30.34], [-2.99, 5.96, 30.33], [-1.28, 4.66, 48.49], [-4.69, 4.23, 48.77], [-4.43, 4.5, 46.77], [-0.04, 5.9, 46.72], [-0.0, 2.93, 46.7], [-1.34, 4.64, 44.63], [-4.58, 4.33, 44.68], [-4.47, 4.47, 42.64], [-5.96, 5.95, 42.64], [-5.96, 2.98, 42.64], [-1.49, 4.47, 40.58], [-4.47, 4.47, 40.58], [-4.47, 4.47, 38.52], [-5.96, 5.95, 38.52], [-5.96, 2.98, 38.52], [-1.49, 4.47, 36.46], [-4.47, 4.47, 36.46], [-4.46, 4.47, 34.43], [-5.67, 0.29, 34.36], [-0.29, 3.26, 34.35], [-1.56, 4.51, 32.3], [-4.25, 4.45, 32.38], [-4.48, 4.46, 30.38], [-0.01, 5.95, 30.48], [-5.95, 2.97, 30.49]], "largest_force_eV_per_A": 0.076}, "notes_on_the_results": {"warnings": ["In the slab of SrZrO₃, the elements' potentials have shifted from the bulk's by amounts that differ by 0.29 eV, and their mean places its edges.", "CoO's d shells can be filled in several ways of nearly equal energy, and no lower one was sought, in the bulk or in a slab. Its gap and the work are less sure for that."]}, "run_times": ["structure search with the learned potential PET-MAD and D3 (138 atoms): 497 s on 16 vCPUs (AMD EPYC).", "r²SCAN+rVV10 potentials and edges of a bulk crystal in our DFT code, 2 runs (4 to 5 atoms): 4 to 25 s each on 16 vCPUs (AMD EPYC).", "HSE06 band edges of a bulk crystal in our DFT code, 2 runs (4 to 5 atoms): 7 to 16 s each on 16 vCPUs (AMD EPYC, Intel Xeon).", "r²SCAN+rVV10 relaxation of a slab in our DFT code, 2 runs (138 atoms): 1,688 to 3,856 s each on 60 vCPUs (AMD EPYC, Intel Xeon).", "r²SCAN+rVV10 single point of a slab in our DFT code, 2 runs (138 atoms): 372 to 462 s each on 60 vCPUs (AMD EPYC).", "r²SCAN+rVV10 relaxation of a slab in our DFT code, 3 runs (50 to 88 atoms): 45 to 316 s each on 16 vCPUs (AMD EPYC).", "r²SCAN+rVV10 single point of a slab in our DFT code, 3 runs (50 to 88 atoms): 26 to 172 s each on 16 vCPUs (AMD EPYC, Intel Xeon)."]}